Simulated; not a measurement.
{"formula": "LaHf2Sn", "space_group": "Cmcm", "property": "Bader charges", "method": {"name": "r²SCAN, with Bader's analysis of the density", "program": "our DFT code", "known_error": "In our tests on over 100 crystals, our DFT code's and VASP's mean charges of an element differed by 0.01 e in the median, and by about 0.3 e at most, in perchlorates, where our DFT code's match a calculation with all the electrons."}, "notes": ["A Bader charge is not an oxidation state: in a salt it's usually smaller, and in an alloy it also counts how the atoms share the space.", "Our own script averages the atoms' charges, and gives any maximum of the density on a bond between two like atoms of a non-metal or metalloid to those atoms.", "Electrons between the atoms, as in an electride, count as an atom's unless the density has a maximum there.", "The values leave out spin–orbit coupling.", "The remaining notes are on the crystal's structure and ground state.", "r²SCAN can give a metal moments that are too large, or that the real one lacks, and can choose the wrong order."], "caution": "Some of these results are doubtful; see the notes after them.", "values": {"mean_charges_e": {"La": 1.28, "Hf": null, "Sn": -1.9}, "mean_basin_volumes_Å3": {"La": 27.1, "Hf": 21.2, "Sn": 38.8}, "electrons_outside_the_atoms_per_formula_unit": null}, "structure": {"cell": {"a": 4.476, "b": 21.922, "c": 4.475}, "sites": [["La", "4c", 0, 0.1919, 0.25], ["Hf", "4c", 0, 0.5481, 0.25], ["Hf", "4c", 0, 0.9529, 0.25], ["Sn", "4c", 0, 0.352, 0.25]], "relaxed_in": "r²SCAN", "starting_structure": "a guess, made by putting other elements into another crystal's structure, and relaxing or resizing it with learned potentials"}, "ground_state": {"method": "r²SCAN", "program": "our DFT code", "energy_above_hull_meV_per_atom": 0, "magnetic_order": "antiferromagnetic", "kind_of_order_is_decided_in_this_method": false}, "notes_on_the_results": {"notes": ["The density has maxima away from the nuclei, whose 0.32 electrons per formula unit belong to no atom.", "Some are so faint that a small change of the density could remove them. Hf has +0.47 e with them and about +0.31 without, so its charge is not settled.", "The remaining notes are on the crystal's structure and ground state.", "The magnetic order is undecided, since the lowest states are too close to rank with confidence."]}, "run_times": {"this_property": ["Our DFT code, r²SCAN single point with Bader charges (16 atoms, 216 k-points, spin-polarised): 1.9 min on 16 vCPUs (AMD EPYC)."]}}